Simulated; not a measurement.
{"material": "F-43m BeSe(110) on P2/c GdTaO₄(001)", "family": "junctions of semiconductors and insulators", "design": {"substrate": "GdTaO4", "film": "BeSe", "fit": 1}, "method": "One abrupt interface between two stoichiometric slabs in vacuum, at 0 K, with the film strained to the substrate. Indices are on the axes of each space group's standard setting. Each crystal was relaxed beforehand in r²SCAN+rVV10 in VASP. The learned potential PET-MAD ranked its faces and endings, and with D3 chose the arrangement, and but for magnetic metals and some other magnets set the film's thinning and inner displacements and each slab's far face, which DFT holds as they are. r²SCAN+rVV10 in our DFT code (PAW, 480 eV, dipole correction) relaxed up to 6 Å on each side of the interface, and the same atoms of each slab alone, for up to three pairs of endings. The values are those of the pair with the highest work of separation less the cost of its two cuts, which is the potential's less what the bare slabs gain in DFT. Band edges are those of the unstrained bulk crystals in HSE06, plus any spin–orbit shift from r²SCAN in VASP, lined up by the atoms' potentials in each slab's middle, and followed to the interface along any field there.", "check_against_measurements": {"summary": "The valence offsets were compared with published measurements on 103 pairs, whatever face was measured, and the conduction offsets on 40, many of them derived from measured gaps. They were 0.91 and 0.93 eV off (root mean square). Half of the valence offsets were within 0.38 eV, but 19 missed by over 1 eV, and the worst by 3.9 eV. Sorted afterwards, those with a face that is said to be made neutral by a partly filled plane, or with a warning of a field, did no better than predicting no change, and those with a gap of over 6 eV were about 1.2 eV off. The work and the dipole are unchecked. About a fifth of the library was added after this comparison: most of its magnets, ordered alloys and semimetals, every crystal of over 24 atoms, and those with Pr, Nd or a noble gas.", "properties": {"valence offset": {"bar": "missed, with a mean error in a change of 0.92 eV, against a bar of 0.35 and 1.76 for predicting no change", "least_change_taken_as_resolved": "0.95 eV"}, "conduction offset": {"bar": "missed, with a mean error in a change of 0.70 eV, against a bar of 0.35 and 1.42 for predicting no change", "least_change_taken_as_resolved": "0.95 eV"}}}, "known_limit": "Where our DFT code holds a lanthanide's 4f shell in the core, it uses pslibrary's PAW files with an added f projector. That projector was set by agreement with VASP, so a repeat in VASP isn't wholly independent. Our DFT code often warns that a k-mesh, which is shifted off Γ, lacks the crystal's symmetry. For 107 bulk crystals with that warning, the HSE06 gaps were within 0.1 eV of VASP's. Its effect on the slabs is untested.", "warnings": ["The 4f electrons of Gd are held in the core, as for a trivalent atom, by pslibrary's PAW files with an added f projector that was set by agreement with VASP.", "Nothing tests how far the two crystals would react in time, or whether this interface could be grown. Other faces, endings or oxygen contents can give very different values."], "caution": "Some of these results are doubtful; see the notes after them.", "substrate": {"formula": "GdTaO4", "space_group": "P2/c", "lattice_lengths_A": [5.141, 5.462, 5.326], "face": "(001)", "cells_in_the_ending": 1, "outer_planes_before_relaxing": "O, O at 0.5 Å, GdTa at 1.3 Å, O at 2.1 Å (the cut goes through a plane of O₂, and leaves it partly filled, with O)", "on_the_relaxed_bare_face": "each element's outermost atom lies at a depth of 0.0 Å for O, 1.1 Å for Gd and 1.1 Å for Ta", "hse06_gap_eV": 5.6, "r2scan_rvv10_gap_without_spin_orbit_coupling_eV": 4.54, "spin_orbit_coupling_included": true, "bare_ionisation_energy_eV": 8.46, "bare_electron_affinity_eV": 2.85}, "film": {"formula": "BeSe", "space_group": "F-43m", "lattice_lengths_A": [5.156, 5.156, 5.156], "face": "(110)", "cells_in_the_ending": 1, "outer_planes_before_relaxing": "BeSe, BeSe at 1.8 Å", "on_the_relaxed_bare_face": "each element's outermost atom lies at a depth of 0.0 Å for Se and 0.5 Å for Be", "note": "The lattice lengths are the unstrained crystal's, and the bare levels the strained film's.", "hse06_gap_eV": 3.34, "r2scan_rvv10_gap_without_spin_orbit_coupling_eV": 3.06, "spin_orbit_coupling_included": true, "bare_ionisation_energy_eV": 6.38, "bare_electron_affinity_eV": 3.05}, "fit": "3 cells of BeSe(110) on 2 of GdTaO₄(001), with [001] along [100], in 56.2 Å² and 144 atoms; the film is strained by −0.1% and −0.3% in the plane and +0.3% along its normal", "values": {"valence_offset_eV": 2.53, "conduction_offset_eV": 0.26, "work_of_separation_J_per_m2": 1.15, "shortest_distance_across_A": 1.5, "interface_dipole_eV": 0.46, "alignment": "staggered (type II), with the lower conduction edge in GdTaO₄ and the higher valence edge in BeSe"}, "standard_errors": {}, "definitions": {"valence_offset_eV": "The film's valence edge less the substrate's.", "conduction_offset_eV": "The film's conduction edge less the substrate's.", "work_of_separation_J_per_m2": "The energy to part the interface into two relaxed slabs, with the film still strained.", "shortest_distance_across_A": "The shortest distance between an atom of the substrate and one of the film.", "interface_dipole_eV": "How far joining raises the film's levels against the substrate's, from where a common vacuum level puts them."}, "search": ["the learned potential PET-MAD, with D3's dispersion, relaxed 32 placings, and has a work of separation of 1.26 J/m² for this one", "GdTaO₄ ends, before relaxing and in one cell of its face, in O, O at 0.5 Å, GdTa at 1.3 Å, O at 2.1 Å (the cut goes through a plane of O₂, and leaves it partly filled, with O)", "BeSe ends, before relaxing and in one cell of its face, in BeSe, BeSe at 1.8 Å", "the potential has no spin, and was given Y in place of Gd"], "other_endings": [], "bonding": "shortest distance across 1.50 Å (Be–O, the film's atom first); contacts within 1.17 times their covalent radii and 0.7 Å of both atoms' shortest: Be–O 5.3 per nm² at 1.50–1.59 Å, Se–Ta 3.6 per nm² at 2.78–3.12 Å, Se–Gd 5.3 per nm² at 2.81–3.11 Å", "structure": {"cell_A": [[5.141, 0.0, 0.0], [0.0, 10.923, 0.0], [0.0, 0.0, 50.4]], "symbols": "O O Gd Ta O O O O Gd Ta O O O O Gd Ta O O O O Gd Ta O O O O Gd Ta O O O O Gd Ta O O O O Gd Ta O O O O Gd Ta O O O O Gd Ta O O O O Gd Ta O O O O Gd Ta O O O O Gd Ta O O O O Gd Ta O O O O Gd Ta O O Be Se Be Se Be Se Be Se Be Se Be Se Be Se Be Se Be Se Be Se Be Se Be Se Be Se Be Se Be Se Be Se Be Se Be Se Be Se Be Se Be Se Be Se Be Se Be Se Be Se Be Se Be Se Be Se Be Se Be Se", "substrate_atoms": 84, "positions_from_the_learned_potential_A": [[0.25, 2.74, 7.33], [3.38, 5.14, 7.52], [1.88, 1.29, 8.43], [4.48, 3.94, 8.38], [0.67, 5.08, 9.13], [3.16, 2.97, 9.47], [0.49, 2.45, 9.94], [3.1, 0.41, 10.2], [1.69, 4.16, 11.01], [4.28, 1.62, 11.02], [0.29, 0.4, 11.82], [2.93, 2.41, 12.24], [0.17, 3.02, 12.44], [2.78, 5.01, 12.86], [1.39, 1.28, 13.65], [3.96, 3.79, 13.65], [0.0, 5.01, 14.43], [2.63, 3.07, 14.93], [4.99, 2.39, 15.01], [2.47, 0.46, 15.51], [1.08, 4.18, 16.29], [3.65, 1.68, 16.29], [4.84, 0.46, 17.07], [2.32, 2.39, 17.57], [4.68, 3.07, 17.66], [2.16, 5.01, 18.15], [0.77, 1.28, 18.94], [3.34, 3.79, 18.94], [4.53, 5.01, 19.72], [2.0, 3.05, 20.23], [4.36, 2.37, 20.27], [1.81, 0.47, 20.82], [0.47, 4.18, 21.52], [3.01, 1.69, 21.58], [4.19, 0.44, 22.33], [1.73, 2.29, 22.95], [4.07, 3.11, 22.81], [1.55, 4.89, 23.33], [0.1, 1.23, 24.07], [2.87, 3.8, 24.26], [3.89, 5.15, 24.78], [3.82, 2.47, 25.36], [0.25, 8.2, 7.33], [3.38, 10.6, 7.52], [1.88, 6.76, 8.43], [4.48, 9.41, 8.38], [0.67, 10.54, 9.13], [3.16, 8.44, 9.47], [0.49, 7.91, 9.94], [3.1, 5.87, 10.2], [1.69, 9.62, 11.01], [4.28, 7.09, 11.02], [0.29, 5.86, 11.82], [2.93, 7.87, 12.24], [0.17, 8.48, 12.44], [2.78, 10.47, 12.86], [1.39, 6.74, 13.65], [3.96, 9.25, 13.65], [0.0, 10.47, 14.43], [2.63, 8.53, 14.93], [4.99, 7.86, 15.01], [2.47, 5.92, 15.51], [1.08, 9.64, 16.29], [3.65, 7.14, 16.29], [4.84, 5.92, 17.07], [2.32, 7.86, 17.57], [4.68, 8.53, 17.66], [2.16, 10.47, 18.15], [0.77, 6.74, 18.94], [3.34, 9.25, 18.94], [4.53, 10.47, 19.72], [2.01, 8.53, 20.23], [4.37, 7.85, 20.27], [1.89, 5.92, 20.76], [0.51, 9.65, 21.55], [3.05, 7.12, 21.55], [4.33, 6.02, 22.31], [1.74, 7.79, 22.91], [4.04, 8.7, 22.79], [1.48, 10.33, 23.58], [0.34, 6.5, 24.18], [2.87, 9.16, 24.19], [3.95, 10.39, 25.14], [3.53, 7.67, 25.25], [2.56, 1.05, 42.52], [3.56, 10.15, 43.07], [4.75, 10.16, 41.19], [0.9, 1.05, 41.12], [2.19, 1.05, 39.29], [3.48, 10.16, 39.31], [4.76, 10.16, 37.49], [0.9, 1.06, 37.49], [2.19, 1.06, 35.66], [3.47, 10.16, 35.66], [4.76, 10.16, 33.84], [0.9, 1.06, 33.84], [2.19, 1.06, 32.01], [3.47, 10.16, 32.01], [4.76, 10.16, 30.19], [0.91, 1.05, 30.23], [2.25, 1.06, 28.45], [3.47, 10.13, 28.39], [4.73, 10.29, 26.51], [1.0, 1.02, 26.7], [2.56, 4.69, 42.52], [3.56, 2.87, 43.07], [4.75, 2.87, 41.19], [0.9, 4.69, 41.12], [2.19, 4.7, 39.29], [3.48, 2.87, 39.31], [4.76, 2.88, 37.49], [0.9, 4.7, 37.49], [2.19, 4.7, 35.66], [3.47, 2.88, 35.66], [4.76, 2.88, 33.84], [0.9, 4.7, 33.84], [2.19, 4.7, 32.01], [3.47, 2.88, 32.01], [4.79, 2.89, 30.22], [0.92, 4.71, 30.15], [2.19, 4.61, 28.25], [3.52, 2.87, 28.46], [4.72, 2.74, 26.59], [1.14, 4.44, 26.35], [2.56, 8.33, 42.52], [3.56, 6.51, 43.07], [4.75, 6.51, 41.19], [0.9, 8.34, 41.12], [2.19, 8.34, 39.29], [3.48, 6.52, 39.31], [4.76, 6.52, 37.49], [0.9, 8.34, 37.49], [2.19, 8.34, 35.66], [3.47, 6.52, 35.66], [4.76, 6.52, 33.84], [0.9, 8.34, 33.84], [2.19, 8.34, 32.01], [3.47, 6.52, 32.01], [4.76, 6.52, 30.17], [0.87, 8.34, 30.2], [2.14, 8.35, 28.4], [3.41, 6.52, 28.37], [4.15, 7.46, 26.59], [0.95, 8.46, 26.48]], "relaxed_positions_A": [[0.25, 2.74, 7.33], [3.38, 5.14, 7.52], [1.88, 1.29, 8.43], [4.48, 3.94, 8.38], [0.67, 5.08, 9.13], [3.16, 2.97, 9.47], [0.49, 2.45, 9.94], [3.1, 0.41, 10.2], [1.69, 4.16, 11.01], [4.28, 1.62, 11.02], [0.29, 0.4, 11.82], [2.93, 2.41, 12.24], [0.17, 3.02, 12.44], [2.78, 5.01, 12.86], [1.39, 1.28, 13.65], [3.96, 3.79, 13.65], [0.0, 5.01, 14.43], [2.63, 3.07, 14.93], [4.99, 2.39, 15.01], [2.47, 0.46, 15.51], [1.08, 4.18, 16.29], [3.65, 1.68, 16.29], [4.84, 0.46, 17.07], [2.32, 2.39, 17.57], [4.68, 3.07, 17.66], [2.16, 5.01, 18.15], [0.77, 1.28, 18.94], [3.34, 3.79, 18.94], [4.53, 5.01, 19.72], [2.0, 3.06, 20.22], [4.35, 2.38, 20.29], [1.81, 0.47, 20.84], [0.46, 4.17, 21.57], [3.0, 1.71, 21.59], [4.14, 0.42, 22.35], [1.68, 2.33, 22.94], [4.03, 3.09, 22.86], [1.52, 4.92, 23.39], [0.05, 1.25, 24.12], [2.83, 3.81, 24.32], [3.87, 5.15, 24.8], [3.76, 2.49, 25.43], [0.25, 8.2, 7.33], [3.38, 10.6, 7.52], [1.88, 6.76, 8.43], [4.48, 9.41, 8.38], [0.67, 10.54, 9.13], [3.16, 8.44, 9.47], [0.49, 7.91, 9.94], [3.1, 5.87, 10.2], [1.69, 9.62, 11.01], [4.28, 7.09, 11.02], [0.29, 5.86, 11.82], [2.93, 7.87, 12.24], [0.17, 8.48, 12.44], [2.78, 10.47, 12.86], [1.39, 6.74, 13.65], [3.96, 9.25, 13.65], [0.0, 10.47, 14.43], [2.63, 8.53, 14.93], [4.99, 7.86, 15.01], [2.47, 5.92, 15.51], [1.08, 9.64, 16.29], [3.65, 7.14, 16.29], [4.84, 5.92, 17.07], [2.32, 7.86, 17.57], [4.68, 8.53, 17.66], [2.16, 10.47, 18.15], [0.77, 6.74, 18.94], [3.34, 9.25, 18.94], [4.53, 10.47, 19.72], [2.01, 8.53, 20.22], [4.37, 7.87, 20.29], [1.9, 5.91, 20.78], [0.5, 9.64, 21.58], [3.04, 7.14, 21.57], [4.31, 6.01, 22.32], [1.73, 7.82, 22.9], [4.05, 8.66, 22.88], [1.46, 10.34, 23.63], [0.31, 6.56, 24.24], [2.85, 9.17, 24.24], [3.92, 10.39, 25.2], [3.44, 7.66, 25.32], [2.53, 1.07, 42.61], [3.53, 10.17, 43.16], [4.72, 10.17, 41.28], [0.87, 1.07, 41.21], [2.17, 1.07, 39.38], [3.46, 10.18, 39.4], [4.73, 10.18, 37.58], [0.88, 1.07, 37.58], [2.16, 1.07, 35.75], [3.45, 10.18, 35.75], [4.73, 10.18, 33.93], [0.88, 1.07, 33.93], [2.16, 1.07, 32.1], [3.45, 10.18, 32.1], [4.73, 10.18, 30.28], [0.88, 1.07, 30.31], [2.21, 1.08, 28.54], [3.44, 10.16, 28.46], [4.69, 10.31, 26.59], [0.98, 1.04, 26.76], [2.53, 4.71, 42.61], [3.53, 2.89, 43.16], [4.72, 2.89, 41.28], [0.87, 4.71, 41.21], [2.17, 4.71, 39.38], [3.46, 2.89, 39.4], [4.73, 2.89, 37.58], [0.88, 4.71, 37.58], [2.16, 4.71, 35.75], [3.45, 2.89, 35.75], [4.73, 2.89, 33.93], [0.88, 4.71, 33.93], [2.16, 4.71, 32.1], [3.45, 2.89, 32.1], [4.76, 2.91, 30.31], [0.89, 4.73, 30.23], [2.15, 4.63, 28.33], [3.49, 2.89, 28.53], [4.68, 2.75, 26.67], [1.09, 4.47, 26.4], [2.53, 8.35, 42.61], [3.53, 6.53, 43.16], [4.72, 6.53, 41.28], [0.87, 8.35, 41.21], [2.17, 8.35, 39.38], [3.46, 6.53, 39.4], [4.73, 6.54, 37.58], [0.88, 8.36, 37.58], [2.16, 8.36, 35.75], [3.45, 6.54, 35.75], [4.73, 6.54, 33.93], [0.88, 8.36, 33.93], [2.16, 8.36, 32.1], [3.45, 6.54, 32.1], [4.73, 6.53, 30.26], [0.85, 8.36, 30.28], [2.1, 8.37, 28.48], [3.38, 6.53, 28.44], [4.07, 7.48, 26.67], [0.89, 8.47, 26.56]], "largest_force_eV_per_A": 0.05}, "notes_on_the_results": {"warnings": ["GdTaO₄'s bare levels, and so the dipole, are those of its partly filled plane, and may be far from a real surface's. So may the line-up, where the crystals hardly bond.", "The joined cell has rearranged, moving an atom of O in GdTaO₄ by 2.4 Å, and another search could end elsewhere."]}, "run_times": ["structure search with the learned potential PET-MAD and D3 (144 atoms): 402 s on 16 vCPUs (AMD EPYC).", "r²SCAN+rVV10 potentials and edges of a bulk crystal in our DFT code (12 atoms): 5 s on 16 vCPUs (AMD EPYC).", "HSE06 band edges of a bulk crystal in our DFT code (12 atoms): 31 s on 16 vCPUs (AMD EPYC).", "r²SCAN+rVV10 potentials and edges of a bulk crystal in our DFT code (2 atoms): 5 s on 16 vCPUs (Intel Xeon).", "HSE06 band edges of a bulk crystal in our DFT code (2 atoms): 9 s on 16 vCPUs (AMD EPYC).", "r²SCAN+rVV10 relaxation of a slab in our DFT code, 2 runs (84 to 144 atoms): 453 to 2,212 s each on 16 vCPUs (AMD EPYC, Intel Xeon).", "r²SCAN+rVV10 single point of a slab in our DFT code, 2 runs (84 to 144 atoms): 55 to 287 s each on 16 vCPUs (AMD EPYC).", "r²SCAN+rVV10 relaxation of a slab in our DFT code (60 atoms): 61 s on 16 vCPUs (AMD EPYC).", "r²SCAN+rVV10 single point of a slab in our DFT code (60 atoms): 20 s on 16 vCPUs (Intel Xeon)."]}